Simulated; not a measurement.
{"formula": "Y2(SeO4)3", "space_group": "R-3c", "property": "dielectric response", "method": {"name": "r²SCAN perturbation theory, at 0 K", "program": "dft", "known_error": "In our tests against measurements, in r²SCAN, electronic permittivities of main-group and closed-shell compounds were typically 4% too high (65 crystals)."}, "notes": ["The indices and the reflectance, at normal incidence, hold well below the gap and above the vibrations, and the polarisability is by Clausius and Mossotti's relation. A single permittivity is a mean over directions, and the single index and the reflectance follow from the mean electronic permittivity. The principal indices are listed lowest first, and the birefringence is their spread.", "Tensors have x along a and y in the plane of a and b, and a Born tensor is that of the atom at its site's listed position, with a row for each direction of the field. An element's sites are numbered in the structure's order.", "The listed frequencies are harmonic, at Γ and transverse, with each degenerate set given once, and a negative one is imaginary. Stability away from Γ wasn't calculated.", "The remaining notes are on the crystal's structure and ground state.", "The gap in r²SCAN is typically 20 to 30% too narrow, by our tests."], "caution": "Some of these results are doubtful; see the notes after them.", "structure": {"cell": {"a": 9.534, "c": 25.081}, "sites": [["Y", "12c", 0, 0, 0.1453], ["Se", "18e", 0.2834, 0, 0.25], ["O", "36f", 0.0415, 0.2068, 0.1981], ["O", "36f", 0.0302, 0.2062, 0.9046]], "relaxed_in": "r²SCAN", "starting_structure": "a guess, made by putting other elements into another crystal's structure, and relaxing or resizing it with learned potentials"}, "values": {"static_permittivity": null, "electronic_permittivity": 2.44, "ionic_permittivity": null, "refractive_index": 1.56, "principal_refractive_indices": [1.553, 1.568, 1.568], "birefringence": 0.014, "reflectance_below_the_gap": 0.048, "electronic_polarisability_Å3_per_formula_unit": 25.5, "static_permittivity_tensor": null, "electronic_permittivity_tensor": [[2.46, 0, 0], [0, 2.46, 0], [0, 0, 2.41]], "born_charges_e": [{"site": "Y", "mean": 4.36, "tensor": [[4.39, -0.2, 0], [0.2, 4.39, 0], [0, 0, 4.3]]}, {"site": "Se", "mean": 3.76, "tensor": [[4.06, 0, 0], [0, 3.6, -0.35], [0, -0.75, 3.63]]}, {"site": "O1", "mean": -1.61, "tensor": [[-1.25, 0.52, 0.54], [0.47, -1.65, -0.86], [0.45, -0.85, -1.93]]}, {"site": "O2", "mean": -1.72, "tensor": [[-1.19, 0.66, 0.35], [0.7, -2.67, -0.81], [0.45, -0.91, -1.31]]}], "infrared_active_frequencies_cm-1": [54, 79, 90, 91, 118, 133, 148, 182, 192, 233, 239, 296, 330, 373, 374, 392, 436, 457, 885, 886, 889, 898, 936, 993], "permittivity_that_each_adds": null, "other_optical_frequencies_cm-1": [-40, -25, 58, 65, 75, 75, 80, 86, 87, 110, 119, 172, 188, 199, 208, 217, 227, 236, 243, 315, 325, 326, 332, 338, 340, 381, 389, 401, 409, 412, 441, 460, 887, 891, 891, 895, 900, 936, 937, 948, 1001, 1004], "highest_polar_longitudinal_frequency_cm-1": 1003}, "ground_state": {"method": "r²SCAN", "program": "dft", "energy_above_hull_meV_per_atom": 0, "magnetic_order": "none"}, "notes_on_the_results": {"notes": ["The static permittivity is too unsure to count as a result. A vibration at Γ is imaginary, at 40i cm⁻¹, so in r²SCAN the crystal would distort, unless zero-point motion or heat holds it. The ions' response holds only at a minimum. Moving the atoms along the vibration at 40i cm⁻¹ would lower the space group to R-3. As calculated, the static permittivity would be 6.19 in the plane of a and b and 6.08 along c, with a mean of 6.15.", "The lowest optical vibration's kinetic energy is 97% O, and the highest one's 82% O and 18% Se.", "By site, the lowest vibration's kinetic energy is 65% O2 and 33% O1.", "The structure's symmetry forbids piezoelectricity."]}, "run_times": {"this_property": ["r²SCAN DFPT Γ-point phonons, permittivity and Born charges with their ground state (34 atoms, 16 k-points, further k-points of its own for the field's response): 92 s on 16 vCPUs (AMD EPYC)."]}}